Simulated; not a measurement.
{"formula": "Cs2CaP4O12", "space_group": "I-4", "property": "effective masses", "method": {"name": "r²SCAN without spin–orbit coupling or phonons, as the bare bands' conductivity masses, averaged over each edge's carriers at 300 K", "program": "The DFT code and BoltzTraP2 26.3.1", "known_error": "We have no test on bands as narrow as its holes', whose masses depend strongly on the functional, and whose real carriers often hop as small polarons, while in our tests the electrons' masses of 12 semiconductors were 8% off HSE06's."}, "notes": ["A carrier's mass is the harmonic mean over directions.", "The distance to the next band is the least at one k-point, among the states within 0.1 eV of the edge.", "Coordinates of k are in the reciprocal axes of the conventional cell.", "The remaining notes are on the crystal's structure and ground state.", "The gap in r²SCAN is typically 20 to 30% too narrow, by our tests."], "values": {"electron_mass_mₑ": 0.54, "electron_masses_by_direction_mₑ": {"in the ab plane": 0.52, "along c": 0.59}, "electron_density_of_states_mass_mₑ": 0.54, "effective_density_of_conduction_states_at_300_K_per_cm3": 9.9e+18, "conduction_bottom_at": "Γ", "distance_to_the_next_conduction_band_eV": 1.11, "hole_mass_mₑ": 25, "hole_masses_by_direction_mₑ": {"in the ab plane": 32, "along c": 18}, "hole_density_of_states_mass_mₑ": 23, "effective_density_of_valence_states_at_300_K_per_cm3": 2.8e+21, "valence_top_at": "zone-boundary point k = (0.5, 0, 0.5)", "distance_to_the_next_valence_band_eV": 0.0}, "structure": {"cell": {"a": 7.747, "c": 10.318}, "sites": [["Cs", "4e", 0, 0, 0.1731], ["Ca", "2c", 0, 0.5, 0.25], ["P", "8g", 0.1643, 0.2024, 0.5247], ["O", "8g", 0.0362, 0.8145, 0.569], ["O", "8g", 0.1413, 0.6837, 0.057], ["O", "8g", 0.1759, 0.7319, 0.3552]], "relaxed_in": "r²SCAN", "starting_structure": "a guess, made by putting other elements into a known structure and scaling its cell"}, "ground_state": {"method": "r²SCAN", "program": "dft", "energy_above_hull_meV_per_atom": 34, "magnetic_order": "none"}, "run_times": {"this_property": ["r²SCAN single point with band energies (19 atoms, 3×3×3 k-mesh, bands at 32 k-points): 34 s on 4 vCPUs (Intel Xeon).", "r²SCAN single point with band energies, 4 runs (19 atoms, 3×3×3 k-mesh): from 16 s (bands at 80 k-points) to 38 s (bands at 320 k-points) on 16 vCPUs (Intel Xeon), summing to 1.7 min.", "BoltzTraP2, band interpolation and Boltzmann transport (19 atoms, 9 bands, 266 irreducible k-points): 6 s on 4 vCPUs (Intel Xeon).", "Together these used 30 vCPU-minutes."]}}